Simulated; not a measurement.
{"film": "amorphous In–Ga–Zn oxide (In:Ga:Zn = 1:3:6)", "defect": "one added F", "series": "Added F atoms in amorphous In–Ga–Zn oxide (In:Ga:Zn = 1:3:6), from site to site", "method": "Plane-wave PAW DFT in our DFT code, at the one k-point (¼, ¼, ¼) and at the film's own fixed lattice. r²SCAN found the structures, with the middle of a smooth cutoff at 330 eV in the searches and then at 540 eV. HSE06, DD-PBE0 and HISS are single points at those structures, at 510 eV. DD-PBE0 has 1/ε∞ = 0.288 of exact exchange, by the film's calculated ε∞, and HISS is a double range-separated hybrid. An even number of electrons was relaxed without spin, and then tested for a lower magnetic state in r²SCAN, but not in the hybrids. \"HSE06, relaxed\" is no single point, but has each structure converged again in HSE06. At each charge DFT relaxed starting structures about the site. Where a first round of those gave a form of the wanted sort, with an even number of electrons, a learned potential proposed more. The lowest form of that sort was taken, which needn't be the lowest in the cell. Where hops were searched, it then settled, step by step, into any lower minimum that it reaches with its charge kept, either over less than 0.2 eV or, if that minimum is no hop away, by a way no higher than its lowest hop. The film wasn't annealed about it. Only the ion F⁻ was searched, between the film's atoms or in the place of an O that it pushes out. The first starts lay within about 3.5 Å of the chosen O, and were followed wherever they relaxed to. A hop moves the defect by over 1.5 Å, or changes which anions are bonded to each other. It keeps its charge all the way, and in r²SCAN has a barrier back of at least 0.15 eV. Ways on which the charge leaves for a band weren't aimed at, and don't count. A move of under 2.5 Å counts only if the ion both loses a metal and gains one. Changing places with an O was hardly searched. A hop may only cross the void that it's in, and leaving that can take several times as much, so the lowest doesn't show how mobile it is. A hop's barrier is r²SCAN's highest saddle over the start, with no zero-point energy or correction for images. Where it has several, those within 0.1 eV of that one were tested too, and some lower ones, as where its prefactor is large. Its rate adds the waiting time over any of them that lengthens the wait by a quarter or more in some method. An untested one may still be the slowest. A rate is along that one way, and counts no time in any minimum but the start. A hop's end may fall further. A single hop may be undone, so these aren't the activation energies of diffusion. Climbing-image nudged elastic bands (NEBs) ran towards the likeliest neighbouring minima. A saddle was sought at each hump, and any that converged was relaxed down both sides, until saddles, or NEBs with no hump, joined the two ends, or a few rounds had run. The lowest hops found are given, with each sort of end in turn. Rates are from harmonic transition-state theory with quantum modes and no thermal expansion, times Skodje and Truhlar's tunnelling factor for a parabolic barrier. A prefactor is one saddle's rate divided by exp(−barrier/kT), so it includes the zero-point energy, which the barrier leaves out. Every method's rate has r²SCAN's prefactor, in which any other mode within 15 cm⁻¹ of zero counts as 15. The modes are the whole cell's, at the lower cutoff. Structures and charges are r²SCAN's. A way that was still unjoined after a few rounds of NEBs was dropped, unless those put it under every joined hop, in which case more were run. In, Ga and Zn count as bonded to O, F or N within 2.65, 2.35 and 2.5 Å, and to Cl within 0.35 more. Two anions are bonded within 2.1 Å, or 2.3 with Cl. A metal's count of O leaves out an added O₂. Its bond to O is broken or made if it passes that length by 0.15 Å on both sides.", "film's_making": "The film is modelled by 8 cubic, periodic and stoichiometric cells of 154 atoms, with no surface and no hydrogen of their own. A learned potential cooled each from a melt, at 10 K/ps from 1,900 to 700 K, at no pressure. r²SCAN relaxed the cells to zero pressure, though a cube keeps a shear stress of about 1 GPa, and aged them: it put a vacancy (neutral, and +2) or a proton at each O, or a hydride beside each metal atom, relaxed, undid that and relaxed again, and kept any form that was over 0.04 eV lower with no O–O or metal–metal bond. A wider search can still find lower ones. A sputtered or ALD film isn't made so, and its structure may differ.", "known_errors": "At 14 sites of seven such defects in two compositions, r²SCAN's search was repeated with about twice the starts and paths. Two, of F and Cl in an O's place, found lower starts and hadn't ended. Of the others' 14 lowest barriers, eight stayed within 0.05 eV, and six fell, by 3 to 23%, so a lower hop is often missed. Converged again in cells four times as large, in r²SCAN at the lower cutoff, 13 barriers moved by 0.06 eV (root mean square; 4% of their mean), and one of them by about 20%. Another, which moves 26 atoms, didn't converge there. At the same structures, 94 r²SCAN barriers, none of them O₂'s, differed in VASP by 0.05 eV (root mean square; 4% of their mean), and the oxide ion's by 9%. Against the RPA at the same structures, 131 barriers of F, Cl, N₂ and the oxide ion differed by 8% in r²SCAN, 4% in HSE06, 5% in DD-PBE0 and 14% in HISS (root mean squares, over their mean of 1.3 eV). These defects' prefactors weren't tested, and nor was the harmonic approximation.", "lab_check": "We know of no measured barrier or rate that is surely this defect's, so these values are unchecked.", "cell": {"atoms": "In7 Ga21 Zn42 O84", "side_Å": 12.38, "film's_density_g/cm³": 5.44}, "site": "cell 2, site 80, an O that was chosen at random, apart from its cell's others", "charges": [{"charge": "−1", "start": {"it_is": "a fluoride ion", "its_anions": [{"atom": "F", "its_metals_(and_how_many_O_each_has)": "Zn at 1.97 Å (3 O), Zn at 2.23 Å (4 O), In at 2.27 Å (4 O)", "Bader_charge_e": -0.79}]}, "search": "21 relaxations at neighbouring places, 22 NEBs and 26 saddles, some of which may be the same", "hops": [{"hop": "F moves to another place", "its_move_Å": 1.55, "its_metals": {"kept": "Zn2", "lost": "In", "gained": "Zn"}, "saddles_on_the_way": 2, "at_the_highest": "a rearrangement on the way", "film's_change": {"furthest_move": "F by 1.55 Å", "move_over_0.5_Å": "1 F, 2 O, 1 Zn and 1 In", "bonds_broken": "2 Zn–O", "bonds_made": "1 In–O and 2 Zn–O"}, "saddle": {"its_unstable_mode_moves_most": "In", "its_anions": [{"atom": "F", "its_metals_(and_how_many_O_each_has)": "Zn at 2.06 Å (3 O), Zn at 2.09 Å (4 O), Zn at 2.21 Å (4 O), Zn at 2.36 Å (4 O)", "Bader_charge_e": -0.81}], "moving_O's_metals": "Ga at 1.79 Å (4 O), Zn at 1.92 Å (4 O), Zn at 2.19 Å (4 O)", "atoms_within_3.5_Å_of_the_moving_O_xyz": "O 0.00 0.00 0.00; Ga 1.57 -0.74 0.47; Zn -0.24 1.90 0.11; Zn -1.57 -0.88 1.25; F -2.32 0.80 0.25; In -0.63 0.40 -2.54; O 1.41 -2.56 0.31; O -0.80 2.37 -1.77; O -1.70 -1.76 -1.90; O 2.45 -0.23 2.05; O 3.12 -0.81 -0.59; O 1.84 0.55 -2.69; O -1.37 -2.97 1.07; O -1.25 2.85 1.47", "imaginary_wavenumber_cm⁻¹": 65}, "end": {"it_is": "a fluoride ion", "its_anions": [{"atom": "F", "its_metals_(and_how_many_O_each_has)": "Zn at 2.01 Å (4 O), Zn at 2.02 Å (3 O), Zn at 2.22 Å (4 O)", "Bader_charge_e": -0.8}]}, "end_over_the_start_eV": {"r²SCAN": 0.19, "HSE06": 0.2, "DD-PBE0": 0.2, "HISS": 0.18, "HSE06, relaxed": 0.19}, "barrier_eV": {"r²SCAN": 0.39, "HSE06": 0.44, "DD-PBE0": 0.46, "HISS": 0.53, "HSE06, relaxed": 0.44}, "barrier's_range_across_methods": {"eV": 0.14, "percent_of_their_mean": 31}, "zero-point_change_eV": -0.05, "rates": {"100 °C": {"prefactor_THz": 120.0, "log10_of_the_rate_per_second": {"r²SCAN": 8.9, "HSE06": 8.1, "DD-PBE0": 7.9, "HISS": 7.0, "HSE06, relaxed": 8.1}, "range_in_decades": 1.9}, "250 °C": {"prefactor_THz": 100.0, "log10_of_the_rate_per_second": {"r²SCAN": 10.3, "HSE06": 9.8, "DD-PBE0": 9.6, "HISS": 8.9, "HSE06, relaxed": 9.7}, "range_in_decades": 1.4}, "400 °C": {"prefactor_THz": 99.0, "log10_of_the_rate_per_second": {"r²SCAN": 11.1, "HSE06": 10.7, "DD-PBE0": 10.6, "HISS": 10.1, "HSE06, relaxed": 10.7}, "range_in_decades": 1.1}}}, {"hop": "F moves to another place", "its_move_Å": 2.41, "its_metals": {"kept": "InZn", "lost": "Zn", "gained": "Ga"}, "saddles_on_the_way": 1, "film's_change": {"furthest_move": "F by 2.41 Å", "move_over_0.5_Å": "1 F"}, "saddle": {"its_unstable_mode_moves_most": "F", "its_anions": [{"atom": "F", "its_metals_(and_how_many_O_each_has)": "Zn at 2.07 Å (4 O), In at 2.09 Å (4 O)", "Bader_charge_e": -0.79}], "atoms_within_3.5_Å_of_the_moving_F_xyz": "F 0.00 0.00 0.00; Zn 0.47 1.67 1.14; In 0.12 0.70 -1.96; O -1.15 -2.01 -0.83; O 0.85 0.17 2.34; O -0.03 2.46 -0.66; Zn -2.85 -0.30 0.64; Zn -0.58 -1.13 2.74; O 0.72 -1.24 -2.68; Ga 2.34 -0.70 1.86; O 2.76 0.52 -1.55; O -1.88 0.18 -2.62; Ga 0.19 -2.88 -1.78", "imaginary_wavenumber_cm⁻¹": 121}, "end": {"it_is": "a fluoride ion", "its_anions": [{"atom": "F", "its_metals_(and_how_many_O_each_has)": "Ga at 2.04 Å (4 O), In at 2.19 Å (4 O), Zn at 2.42 Å (4 O)", "Bader_charge_e": -0.81}]}, "end_over_the_start_eV": {"r²SCAN": 0.16, "HSE06": 0.22, "DD-PBE0": 0.25, "HISS": 0.33, "HSE06, relaxed": 0.22}, "barrier_eV": {"r²SCAN": 0.55, "HSE06": 0.57, "DD-PBE0": 0.6, "HISS": 0.66, "HSE06, relaxed": 0.57}, "barrier's_range_across_methods": {"eV": 0.11, "percent_of_their_mean": 19}, "zero-point_change_eV": -0.01, "rates": {"100 °C": {"prefactor_THz": 3.8, "log10_of_the_rate_per_second": {"r²SCAN": 5.2, "HSE06": 4.9, "DD-PBE0": 4.5, "HISS": 3.7, "HSE06, relaxed": 4.9}, "range_in_decades": 1.5}, "250 °C": {"prefactor_THz": 3.6, "log10_of_the_rate_per_second": {"r²SCAN": 7.3, "HSE06": 7.1, "DD-PBE0": 6.8, "HISS": 6.2, "HSE06, relaxed": 7.1}, "range_in_decades": 1.1}, "400 °C": {"prefactor_THz": 3.6, "log10_of_the_rate_per_second": {"r²SCAN": 8.4, "HSE06": 8.3, "DD-PBE0": 8.1, "HISS": 7.6, "HSE06, relaxed": 8.3}, "range_in_decades": 0.8}}}], "barriers_of_the_other_hops_that_were_found,_in_r²SCAN_at_the_lower_cutoff_eV": [0.89, 1.27, 1.94], "notes": ["r²SCAN's search also met a minimum 0.63 eV under the start, with the defect 4.6 Å away and 1 of the atoms moved by over 0.5 Å."]}], "note_on_the_runs": "A run of rough relaxations has up to four, with the time of all and the steps of the longest.", "run_times": ["rough r²SCAN relaxations of a search, in our DFT code, 6 runs (155 atoms): 195 to 629 s each on 4 vCPUs (AMD EPYC, Intel Xeon).", "rough r²SCAN bands, with their saddles and descents, in our DFT code, 22 runs (155 atoms): 359 to 3,893 s each on 4 vCPUs (AMD EPYC, AMD EPYC 9755, Intel Xeon).", "r²SCAN saddle search and single point, in our DFT code, 2 runs (155 atoms): 222 to 283 s each on 8 vCPUs (AMD EPYC 9755).", "single points in HSE06, DD-PBE0, HISS, with the search for lower states, in our DFT code, 4 runs (155 atoms): 37 to 53 s each on one H100.", "HSE06 saddle search and single point, in our DFT code, 2 runs (155 atoms): 23 to 26 s each on one H100.", "r²SCAN relaxation and single point, in our DFT code, 2 runs (155 atoms): 173 to 179 s each on 8 vCPUs (AMD EPYC 9755).", "HSE06 relaxation and single point, in our DFT code, 2 runs (155 atoms): 22 to 25 s each on one H100.", "the whole cell's rough r²SCAN force constants, by finite differences, in our DFT code, 4 runs (155 atoms): 162 to 174 s each on one H100.", "single points in r²SCAN, HSE06, DD-PBE0, HISS, with the search for lower states, in our DFT code, 2 runs (155 atoms): 61 s each on one H100."]}